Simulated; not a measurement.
{"reaction": "MoCp2 + Cl2 → MoCp2Cl2", "what": "Oxidative addition in the gas: the metal inserts into the Cl–Cl bond of Cl2.", "abbreviations": {"Cp": "cyclopentadienyl, C5H5"}, "about": "One reaction of two uncharged molecules in the gas. The first is a precursor for atomic layer or chemical vapour deposition, a fragment of one or the product of its earlier exchanges, and the other a co-reactant, etchant, by-product or radical that it may meet. Such reactions run where doses overlap, and are only analogues of those on a surface. The reaction was listed by rule, so the same pair may react faster in another way, and its molecules may never have been made. Each is taken as a monomer, though some, such as BH3 and many of Al's, dimerise. Formulas show which atoms are joined, and no multiple bonds.", "method": {"program": "PySCF 2.15.1, in Gaussian basis sets with density fitting. Elements beyond Kr have scalar-relativistic core potentials, and lighter ones no relativity.", "search": "The learned potential OrbMol-v2 searched each molecule's shapes, conformers and spins. It sought the path from random guesses with the bonds half made, and by drawing the free molecules together, and followed each saddle down on both sides. Isomers of one complex are taken to interconvert freely.", "structures": "The lowest few forms of each molecule and the lowest path's saddles were relaxed in ωB97X-D3(BJ), in def2-TZVP with def2-SVP on C and H. So were that path's intermediates, and the reactants' complex and the deepest one where the potential binds them by over 34 kJ/mol, in one whole spin. That functional also gave the harmonic vibrations (by finite differences), the dipoles, the Mayer bond orders and the Hirshfeld charges, whose free atoms are spherical, spin-restricted Hartree–Fock ones.", "energies": "Single points on those structures in def2-TZVPD, with no counterpoise correction. ωB97M-V is the main method, and each molecule has the spin that is lowest in it. Open shells are unrestricted, and so is a singlet saddle, pair's complex or molecule with a partly filled d shell, where ωB97X-D3(BJ) finds that lower. Those states were tested for stability only in that functional, from which the others start. The d⁰ molecules of Cr, Ru and Os were tested too, unless a doubt says otherwise, but are taken as open shells only where all four functionals prefer that by 8 kJ/mol or more, since exact exchange favours it. Other singlet molecules are restricted and untested. r²SCAN has no exact exchange, and usually puts barriers too low. Spin–orbit coupling is left out, but for the levels of free O, OH and halogen atoms, which are from separate first-order PBE0 runs in our DFT code.", "thermal_terms": "Ideal gases at 1 bar, of rigid rotors with unscaled harmonic vibrations, each in one conformer. The entropy of modes under about 100 cm⁻¹ is damped by Grimme's formula. All the methods share these terms."}, "known_errors": ["Against measurements on small molecules, ωB97M-V missed three of our five marks. Its reaction enthalpies are off by 7 kJ/mol on average (8%) in 27 cases with no transition metal, which passed, and by 20 (24%) in 14 with one, which missed. Its 16 rates of abstraction are off threefold on average, which passed. Its 12 other rates are off twentyfold, and their changes between like cases by 106%, which missed. The worst are its only two of transition metals: Ti(NMe2)4 with NH3 is ten million times too slow, for no known reason, and Fe(CO)4 with H2, which changes spin, 20,000 times too fast. Its 20 activation energies are off by 7 kJ/mol (42%), which missed. In that order CCSD(T), which lacks that Ti case, is off by 6%, 16%, elevenfold, eightfold and 21%. Four more cases have no calculated rate. Nearly all the rates are of silanes and germanes, and none is of Mo, W, Ru, Rh or Ir, nor of an exchange between centres, a silylation, an addition to an oxo or a transfer of O.", "In 47 random cases with a rate, most of them small, a separate search from other random starts gave one over ten times higher in 1 (2%), by 300,000 times, and over ten times lower in 2.", "DFT refines only the potential's lowest saddle for a stage, unless that fails. "], "molecules": {"MoCp2": {"spin": "triplet", "other_spins_over_it_kJ_mol": {"singlet, as one determinant that mixes spins (⟨S²⟩ is 0.99 in ωB97M-V), so the pure spin's gap can be twice this": {"ωB97M-V": 22.6, "PW6B95-D3(BJ)": 20.4, "PBE0-D3(BJ)": 22.7, "r²SCAN-D4": 25.3}}, "charges_e": ["Mo +0.36"], "dipole_D": 0.05, "symmetry_number": 10}, "Cl2": {"spin": "singlet", "reacting_bonds": ["Cl–Cl 1.98 Å, order 1.10"], "charges_e": ["Cl -0.00"], "dipole_D": 0.0, "symmetry_number": 2}, "MoCp2Cl2": {"spin": "singlet", "reacting_bonds": ["Mo–Cl 2.44 Å, order 0.91", "Mo–Cl 2.43 Å, order 0.89"], "charges_e": ["Mo +0.50"], "dipole_D": 7.45, "symmetry_number": 1}}, "the_parted_bond_in_the_product": "Cl–Cl 3.20 Å, order 0.00", "reaction_enthalpy_at_298_K_kJ_mol": {"ωB97M-V": -373.8, "PW6B95-D3(BJ)": -387.8, "PBE0-D3(BJ)": -374.4, "r²SCAN-D4": -395.7, "range": "21.9 kJ/mol, 6% of their mean size", "signs": "agree"}, "of_which_zero_point_kJ_mol": 16.0, "reaction_entropy_at_298_K_J_mol_K": -159.4, "ωB97M-V_reaction_free_energy_at_1_bar_kJ_mol": {"100 °C": -314.6, "200 °C": -299.3, "300 °C": -284.1, "400 °C": -269.2}, "paths": [{"whole_spin": "singlet", "tries": 192, "path": "The lowest that one search found, which DFT didn't confirm whole, so it has no rate. A lower one may exist.", "another_search": "Those tries were in two searches, of which the other gave a path that DFT didn't confirm whole.", "stages": [{"no_saddle_in_DFT": "On the potential the free reactants can fall together into the product with no barrier. ωB97X-D3(BJ) single points at 23 places on that approach, from +33 to -410 kJ/mol over those molecules in their lowest spins, rise by 30 kJ/mol, so there may be a barrier of up to about that, but a search from their top found no saddle of this reaction."}]}, {"whole_spin": "triplet", "tries": 208, "path": "The lowest found, which DFT didn't confirm whole, so it has no rate. A lower one may exist.", "stages": [{"no_saddle_in_DFT": "The potential has one between the reactants' complex and the product. DFT converged one from it, but its descents didn't reach those minima.", "electronic_energy_of_the_potentials_saddle_over_the_free_reactants_kJ_mol": {"ωB97M-V": -31.3, "PW6B95-D3(BJ)": -52.8, "PBE0-D3(BJ)": -52.6, "r²SCAN-D4": -71.6, "range": "40.3 kJ/mol, 77% of their mean size", "signs": "agree"}}]}], "run_times": ["search over shapes, conformers and spins, with the learned potential OrbMol-v2, 3 runs (2 to 23 atoms): 12 to 329 s each on 4 vCPUs (AMD EPYC).", "ωB97X-D3(BJ) relaxations and vibrations, and single points in four functionals, in PySCF (21 atoms): 5,452 s on 8 vCPUs (AMD EPYC).", "ωB97X-D3(BJ) relaxations and vibrations, and single points in four functionals, in PySCF (2 atoms): 15 s on 4 vCPUs (Intel Xeon).", "ωB97X-D3(BJ) relaxations and vibrations, and single points in four functionals, in PySCF (23 atoms): 3,498 s on 16 vCPUs (Intel Xeon).", "search for a reaction's path, with the learned potential OrbMol-v2, 4 runs (23 atoms): 942 to 1,337 s each on 16 vCPUs (AMD EPYC).", "ωB97X-D3(BJ) saddle search and vibrations, and single points in four functionals, in PySCF, 2 runs (23 atoms): 23,392 to 46,400 s each on 16 vCPUs (AMD EPYC, Intel Xeon).", "ωB97X-D3(BJ) single points along a path, and a saddle search from its top, in PySCF (23 atoms): 13,168 s on 16 vCPUs (AMD EPYC).", "ωB97X-D3(BJ) relaxation of a complex, in PySCF (23 atoms): 4,394 s on 16 vCPUs (AMD EPYC)."]}